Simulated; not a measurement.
{"property": "nucleation of a metal on a surface: a small cluster, flat against heaped", "metal": "Nb", "atoms": 5, "substrate": "Cu(111)", "series": ["Nb clusters on Cu(111), by the number of atoms", "Clusters of 5 atoms on Cu(111), by the metal", "Clusters of 5 Nb atoms, by the substrate"], "slab": "The slab was cut from the bulk crystal, and its lowest 32 atoms are held. Its cell has 64 atoms.", "method": "Plane-wave PAW DFT, with a dipole correction, a 3×3 k-mesh and 0.15 eV of Gaussian smearing, from which the energies are extrapolated to none. r²SCAN+rVV10 (cutoff 450 eV) chose the structures. RPBE (420 eV) and PBEsol (420 eV) relaxed those again wherever they give a value, with no wider search. Each of these has its own lattice constant. In the DFT code each final energy had a search for lower electronic states with collinear spins, which doesn't try every magnetic order. There is no spin–orbit, zero-point or thermal term, and no vibrations were calculated. The free atom is in each method's lowest state, which needn't be the real atom's.", "search": "The learned potentials PET-MAD-S v1.6.0 and PET-OMat-S v1.0.0 (with D3) relaxed 240 random, grown and altered starts, and any that split or came within 4.3 Å of its periodic image was dropped. r²SCAN+rVV10 at 450 eV on a 2×2 k-mesh shifted off Γ began to relax 12 of their low structures, and went on with 8, of which 3 had the full settings. A potential also chose some of the relaxations' steps, but every structure here ends on DFT's own forces (at most 0.06 eV/Å, or 0.08 in the other relaxed methods).", "definitions": "A cluster is heaped if an atom sits on top of others, or stands over 1.2 Å above one and clearly further from the slab, so an upright one counts. Any other is called flat, and can be tilted, puckered or even three-dimensional. Either may be a saddle. One under which a bond of the slab has parted counts apart, as reacted. Reactions, alloying and defects weren't searched for. But for their difference, the energies are of the lower of flat and heaped, and a positive binding is a gain.", "known_errors": "This method missed our own marks against measurements. In r²SCAN+rVV10, dimers' binding on metals had a median error of 47% (0.09 eV; always guessing the measured median gives 34%), too strong in 6 of 14, with the right sign in 10 of 11 changes over 0.1 eV. Lone atoms' binding, nearly all on metals, had a median error of 26% (0.53 eV; always guessing the measured median gives 15%), too strong in 21 of 26, with the right sign in 48 of 62 changes over 0.1 eV. Whether the flat cluster of six is the lower gave the observed wetting in 50 of 59 pairs, and wrongly said 'wets' in 9 and 'does not wet' in 0, while guessing that metals alone are wetted gets 50. No nitride, silica or passivated face was among these. A search of twice the effort from another seed, on 25 random pairs of this sort, ended over 0.1 eV lower for 8 of 129 structures and as much higher for 1 (by at most 1.2 eV, or 11% of that one's binding against free atoms). It found 6 forms that the first hadn't, and missed 3. With a denser mesh (and a metal one layer thicker) or a wider sheet, the binding per atom of 12 clusters of four against free atoms moved by at most 0.09 eV (2%). Heaped less flat moved by at most 0.11 eV (10% of its mean size), but for one case whose new search missed the lowest heap, by 2.0 eV.", "doubts": ["Some of these results are doubtful; see the notes after them."], "energies_eV": {"heaped less flat, for the whole cluster (positive if flat is lower)": {"r²SCAN+rVV10": 0.43, "RPBE": 0.09, "PBEsol": 0.47}, "binding per atom, against lone adatoms": {"r²SCAN+rVV10": 1.82, "RPBE": 1.94, "PBEsol": 2.21}, "binding of the last atom, against a lone adatom": {"r²SCAN+rVV10": 2.05, "RPBE": 2.12, "PBEsol": 2.43}, "energy per atom over the bulk metal": {"r²SCAN+rVV10": 1.52, "RPBE": 1.49, "PBEsol": 1.55}, "binding per atom, against free atoms": {"r²SCAN+rVV10": 5.24, "RPBE": 4.9, "PBEsol": 6.16}, "binding against two clusters, of 3 and 2 atoms": {"r²SCAN+rVV10": 2.19, "RPBE": 2.01, "PBEsol": 2.32}}, "agreement_on_the_sign": {"heaped less flat, for the whole cluster (positive if flat is lower)": "all 3 methods agree", "binding per atom, against lone adatoms": "all 3 methods agree"}, "structures_in_r²SCAN+rVV10": {"surface_cell_ang": [[10.07, 0.0], [5.04, 8.72]], "flat": {"shape": "planar", "raised_atoms": 0, "distances_between_neighbours_ang": [2.33, 2.34, 2.48, 2.49, 2.6, 2.82, 2.82], "each_atom's_nearest_in_the_slab_ang": ["Cu 2.55, Cu 2.60, Cu 2.67", "Cu 2.70, Cu 2.70, Cu 2.75", "Cu 2.76, Cu 2.76, Cu 2.86", "Cu 2.70, Cu 2.70, Cu 2.75", "Cu 2.55, Cu 2.60, Cu 2.68"], "heights_over_the_clean_slab's_highest_atom_but_H_ang": [2.09, 2.29, 2.37, 2.28, 2.09], "largest_move_of_a_slab_atom_but_H_ang": 0.15, "bader_charge_e": 1.68, "atoms'_Hirshfeld_moments_muB": [0.0, 0.0, 0.0, 0.0, 0.0], "moment_of_the_cell_muB": 0.0, "work_function_eV": 3.44, "binding_within_the_cluster_lifted_off_and_frozen_eV": 14.56, "binding_of_that_frozen_cluster_to_the_slab_eV": 11.66, "distance_to_its_periodic_image_ang": 5.2, "atoms_from_its_middle_ang": ["Nb -2.43 -0.72 -0.14", "Nb -1.30 1.31 0.06", "Nb 0.00 -1.18 0.15", "Nb 1.30 1.32 0.06", "Nb 2.42 -0.72 -0.13"], "nearest_slab_atoms_ang": ["Cu -2.55 0.63 -2.29", "Cu 2.56 0.63 -2.29", "Cu 1.27 -1.68 -2.26", "Cu -1.26 -1.68 -2.25", "Cu -3.80 -1.63 -2.25", "Cu 3.80 -1.63 -2.24", "Cu 0.00 0.50 -2.16", "Cu 1.24 2.78 -2.21", "Cu -1.23 2.78 -2.21"]}, "heaped": {"shape": "three-dimensional", "raised_atoms": 1, "distances_between_neighbours_ang": [2.5, 2.5, 2.55, 2.55, 2.6, 2.6, 2.75, 2.85, 3.08], "each_atom's_nearest_in_the_slab_ang": ["Cu 2.57, Cu 2.66, Cu 2.85", "Cu 4.13", "Cu 2.57, Cu 2.66, Cu 2.85", "Cu 2.64, Cu 2.64, Cu 2.80", "Cu 2.61, Cu 2.61, Cu 2.86"], "heights_over_the_clean_slab's_highest_atom_but_H_ang": [2.18, 4.15, 2.18, 2.29, 2.21], "largest_move_of_a_slab_atom_but_H_ang": 0.15, "bader_charge_e": 1.55, "atoms'_Hirshfeld_moments_muB": [0.2, 0.0, -0.2, 0.0, 0.0], "moment_of_the_cell_muB": 0.0, "work_function_eV": 3.32, "binding_within_the_cluster_lifted_off_and_frozen_eV": 16.11, "binding_of_that_frozen_cluster_to_the_slab_eV": 9.68, "distance_to_its_periodic_image_ang": 6.8, "atoms_from_its_middle_ang": ["Nb -0.73 1.35 -0.42", "Nb -0.08 -0.05 1.54", "Nb 0.80 -1.31 -0.42", "Nb 1.79 1.03 -0.31", "Nb -1.78 -1.03 -0.39"], "nearest_slab_atoms_ang": ["Cu -0.90 2.48 -2.72", "Cu 1.70 -2.02 -2.72", "Cu -2.19 0.26 -2.62", "Cu -0.87 -2.03 -2.62", "Cu 2.89 0.17 -2.55", "Cu 1.60 2.42 -2.55", "Cu 0.35 0.20 -2.56", "Cu -3.38 -1.95 -2.57"]}}, "lone_adatom": {"binding_against_the_free_atom_eV": {"r²SCAN+rVV10": 3.43, "RPBE": 2.96, "PBEsol": 3.95}, "in_r²SCAN+rVV10": {"each_atom's_nearest_in_the_slab_ang": ["Cu 2.52, Cu 2.52, Cu 2.52"], "heights_over_the_clean_slab's_highest_atom_but_H_ang": [1.97], "largest_move_of_a_slab_atom_but_H_ang": 0.08, "bader_charge_e": 0.65, "atoms'_Hirshfeld_moments_muB": [2.9], "moment_of_the_cell_muB": 3.6, "work_function_eV": 3.87}}, "free_atom's_unpaired_electrons": {"r²SCAN+rVV10": 5.0, "RPBE": 5.0, "PBEsol": 5.0}, "bulk_metal_cohesive_energy_eV": {"r²SCAN+rVV10": 6.76, "RPBE": 6.39, "PBEsol": 7.7}, "clean_slab_in_r²SCAN+rVV10": {"work_function_eV": 4.93}, "other_runs": "Those of the lone adatom, the clean slab and the other references are in this pair's record of two atoms, and each smaller cluster's in its own.", "notes_on_the_results": {"doubts": ["The program questioned the state or energy of the free atom in PBEsol (fractionally_occupied_shell)."]}, "run_times": ["search for a cluster's structures on the learned potential PET-MAD-S v1.6.0 (69 atoms): 322 s on 8 vCPUs (Intel Xeon).", "search for a cluster's structures on the learned potential PET-OMat-S v1.0.0 (69 atoms): 310 s on 8 vCPUs (AMD EPYC).", "r²SCAN+rVV10 points of a first look at a cluster (first steps chosen on PET-MAD-S v1.6.0, corrected to them), in the DFT code, 7 runs (69 atoms): 60 to 248 s each on 8 vCPUs (AMD EPYC, Intel Xeon).", "r²SCAN+rVV10 points of a first look at a cluster (first steps chosen on PET-OMat-S v1.0.0, corrected to them), in the DFT code, 5 runs (69 atoms): 87 to 205 s each on 8 vCPUs (AMD EPYC 9755, Intel Xeon).", "r²SCAN+rVV10 points that relax a cluster (first steps chosen on PET-OMat-S v1.0.0, corrected to them), in the DFT code, 2 runs (69 atoms): 335 to 458 s each on 8 vCPUs (AMD EPYC, Intel Xeon).", "r²SCAN+rVV10 points that relax a cluster, with the search for lower states (first steps chosen on PET-MAD-S v1.6.0, corrected to them), in the DFT code, 3 runs (69 atoms): 984 to 1,513 s each on 16 vCPUs (AMD EPYC, Intel Xeon).", "RPBE points that relax a cluster, with the search for lower states (first steps chosen on PET-MAD-S v1.6.0, corrected to them), in the DFT code, 2 runs (69 atoms): 617 to 656 s each on 16 vCPUs (AMD EPYC, Intel Xeon).", "PBEsol points that relax a cluster, with the search for lower states (first steps chosen on PET-MAD-S v1.6.0, corrected to them), in the DFT code, 2 runs (69 atoms): 258 to 370 s each on 16 vCPUs (Intel Xeon, Intel Xeon 6975P-C).", "r²SCAN+rVV10 single points of a cluster lifted off its slab, with the search for lower states, in the DFT code, 2 runs (5 atoms): 596 to 819 s each on 8 vCPUs (Intel Xeon)."]}